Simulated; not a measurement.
{"material": "Fm-3m PbS(100) on I4mm Pb₂ZrTiO₆(110) [perovskite (100)]", "family": "junctions of semiconductors and insulators", "design": {"substrate": "Pb2ZrTiO6", "film": "PbS", "fit": 1}, "method": "One abrupt interface between two stoichiometric slabs in vacuum, at 0 K, with the film strained to the substrate. Indices are on the axes of each space group's standard setting. Each crystal was relaxed beforehand in r²SCAN+rVV10 in VASP. The learned potential PET-MAD ranked its faces and endings, and with D3 chose the arrangement, and but for magnetic metals and some other magnets set the film's thinning and inner displacements and each slab's far face, which DFT holds as they are. r²SCAN+rVV10 in our DFT code (PAW, 480 eV, dipole correction) relaxed up to 6 Å on each side of the interface, and the same atoms of each slab alone, for up to three pairs of endings. The values are those of the pair with the highest work of separation less the cost of its two cuts, which is the potential's less what the bare slabs gain in DFT. Band edges are those of the unstrained bulk crystals in HSE06, plus any spin–orbit shift, lined up by the atoms' potentials in each slab's middle, and followed to the interface along any field there. The spin–orbit shifts of Pb₂ZrTiO₆ and PbS are HSE06's own, on that build. They're how far the whole zone's edges move, against the mean potential, when the coupling is turned on.", "check_against_measurements": {"summary": "The valence offsets were compared with published measurements on 103 pairs, whatever face was measured, and the conduction offsets on 40, many of them derived from measured gaps. They were 0.91 and 0.93 eV off (root mean square). Half of the valence offsets were within 0.38 eV, but 19 missed by over 1 eV, and the worst by 3.9 eV. Sorted afterwards, those with a face that is said to be made neutral by a partly filled plane, or with a warning of a field, did no better than predicting no change, and those with a gap of over 6 eV were about 1.2 eV off. The work and the dipole are unchecked. About a fifth of the library was added after this comparison: most of its magnets, ordered alloys and semimetals, every crystal of over 24 atoms, and those with Pr, Nd or a noble gas.", "properties": {"valence offset": {"bar": "missed, with a mean error in a change of 0.92 eV, against a bar of 0.35 and 1.76 for predicting no change", "least_change_taken_as_resolved": "0.95 eV"}, "conduction offset": {"bar": "missed, with a mean error in a change of 0.70 eV, against a bar of 0.35 and 1.42 for predicting no change", "least_change_taken_as_resolved": "0.95 eV"}}}, "known_limit": "Our DFT code often warns that a k-mesh, which is shifted off Γ, lacks the crystal's symmetry. For 107 bulk crystals with that warning, the HSE06 gaps were within 0.1 eV of VASP's. Its effect on the slabs is untested.", "warnings": ["Pb₂ZrTiO₆ is a small ordered cell, which stands for a crystal whose mixed atoms are usually disordered. Its gap and band edges may differ from a random one's by a few tenths of an eV.", "Nothing tests how far the two crystals would react in time, or whether this interface could be grown. Other faces, endings or oxygen contents can give very different values."], "caution": "Some of these results are doubtful; see the notes after them.", "substrate": {"formula": "Pb2ZrTiO6", "space_group": "I4mm", "lattice_lengths_A": [5.683, 5.683, 8.287], "face": "(110)", "cells_in_the_ending": 1, "outer_planes_before_relaxing": "ZrTiO₄, Pb₂O₂ at 2.0 Å", "on_the_relaxed_bare_face": "each element's outermost atom lies at a depth of 0.0 Å for O, 0.1 Å for Zr, 0.2 Å for Ti and 1.7 Å for Pb", "hse06_gap_eV": 3.11, "r2scan_rvv10_gap_without_spin_orbit_coupling_eV": 2.58, "spin_orbit_coupling_included": true, "bare_ionisation_energy_eV": 5.81, "bare_electron_affinity_eV": 2.7}, "film": {"formula": "PbS", "space_group": "Fm-3m", "lattice_lengths_A": [5.944, 5.944, 5.944], "face": "(100)", "cells_in_the_ending": 1, "outer_planes_before_relaxing": "PbS, PbS at 3.0 Å", "on_the_relaxed_bare_face": "each element's outermost atom lies at a depth of 0.0 Å for Pb and 0.1 Å for S", "note": "The lattice lengths are the unstrained crystal's, and the bare levels the strained film's.", "hse06_gap_eV": 0.3, "r2scan_rvv10_gap_without_spin_orbit_coupling_eV": 0.59, "spin_orbit_coupling_included": true, "bare_ionisation_energy_eV": 4.24, "bare_electron_affinity_eV": 3.93}, "fit": "2 cells of PbS(100) on 1 of Pb₂ZrTiO₆(110), with [010] along [1-11], in 33.3 Å² and 82 atoms; the film is strained by −1.4% and −4.4% in the plane and +1.0% along its normal", "values": {"valence_offset_eV": 1.83, "conduction_offset_eV": -0.97, "work_of_separation_J_per_m2": 1.33, "shortest_distance_across_A": 2.62, "interface_dipole_eV": 0.26, "alignment": "straddling (type I), with the lower conduction edge in PbS and the higher valence edge in PbS"}, "standard_errors": {}, "definitions": {"valence_offset_eV": "The film's valence edge less the substrate's.", "conduction_offset_eV": "The film's conduction edge less the substrate's.", "work_of_separation_J_per_m2": "The energy to part the interface into two relaxed slabs, with the film still strained.", "shortest_distance_across_A": "The shortest distance between an atom of the substrate and one of the film.", "interface_dipole_eV": "How far joining raises the film's levels against the substrate's, from where a common vacuum level puts them."}, "search": ["the learned potential PET-MAD, with D3's dispersion, relaxed 32 placings of 2 pairs of endings, and has a work of separation of 1.32 J/m² for this one", "Pb₂ZrTiO₆ ends, before relaxing and in one cell of its face, in ZrTiO₄, Pb₂O₂ at 2.0 Å", "PbS ends, before relaxing and in one cell of its face, in PbS, PbS at 3.0 Å", "Pb₂ZrTiO₆'s indices are on its ordered cell's axes, and its (110) is the (100) face of its parent perovskite"], "other_endings": ["in the same DFT with Pb₂ZrTiO₆ ending in Pb₂O₂, ZrTiO₄ at 2.1 Å, which ranks 0.68 J/m² behind: valence offset +1.83 eV, conduction offset −0.98 eV, dipole +0.47 eV and work of separation 0.65 J/m², with a bare ionisation energy of 5.60 eV for Pb₂ZrTiO₆ and Pb–O nearest across (its joined cell's furthest atom, of O, moved 0.43 Å)"], "bonding": "shortest distance across 2.62 Å (S–Ti, the film's atom first); contacts within 1.17 times their covalent radii and 0.7 Å of both atoms' shortest: S–Ti 3.0 per nm² at 2.62 Å, S–Zr 3.0 per nm² at 2.65 Å", "structure": {"cell_A": [[5.772, 0.0, 0.0], [-0.177, 5.769, 0.0], [0.0, 0.0, 56.0]], "symbols": "O Pb Pb O Zr Ti O O O O O Pb Pb O Zr Ti O O O O O Pb Pb O Zr Ti O O O O O Pb Pb O Zr Ti O O O O O Pb Pb O Zr Ti O O O O Pb S Pb S Pb S Pb S Pb S Pb S Pb S Pb S Pb S Pb S Pb S Pb S Pb S Pb S Pb S Pb S", "substrate_atoms": 50, "positions_from_the_learned_potential_A": [[4.8, 1.56, 7.25], [4.1, 3.86, 7.35], [1.29, 1.42, 7.28], [1.71, 3.7, 7.38], [4.5, 1.13, 9.25], [1.47, 4.09, 9.2], [3.43, 2.86, 9.3], [-0.03, 5.16, 9.14], [2.82, 5.53, 9.17], [0.63, 2.26, 9.35], [1.75, 3.92, 11.21], [1.43, 1.33, 11.36], [4.19, 4.09, 11.31], [4.72, 1.11, 11.34], [1.51, 4.14, 13.29], [4.49, 1.24, 13.29], [0.11, 5.5, 13.29], [3.18, 2.52, 13.29], [0.28, 2.45, 13.29], [3.16, 5.42, 13.29], [4.69, 1.05, 15.24], [4.25, 4.28, 15.3], [1.45, 1.39, 15.3], [1.72, 3.93, 15.36], [4.48, 1.25, 17.31], [1.52, 4.12, 17.31], [3.08, 2.61, 17.31], [0.2, 5.4, 17.31], [3.07, 5.33, 17.31], [0.36, 2.53, 17.31], [1.72, 3.93, 19.26], [1.45, 1.39, 19.32], [4.25, 4.28, 19.32], [4.69, 1.05, 19.38], [1.51, 4.13, 21.32], [4.48, 1.25, 21.31], [0.08, 5.45, 21.36], [3.2, 2.54, 21.31], [0.3, 2.42, 21.33], [3.14, 5.44, 21.34], [4.67, 1.06, 23.29], [4.29, 4.33, 23.34], [1.43, 1.39, 23.39], [1.71, 3.92, 23.39], [4.47, 1.26, 25.32], [1.52, 4.14, 25.26], [3.05, 2.6, 25.4], [0.2, 5.41, 25.3], [3.04, 5.36, 25.32], [0.32, 2.57, 25.31], [1.54, 4.09, 48.75], [1.64, 1.21, 48.65], [1.64, 1.21, 45.85], [1.55, 4.09, 45.93], [1.54, 4.1, 42.75], [1.63, 1.22, 42.75], [1.63, 1.22, 39.75], [1.54, 4.1, 39.75], [1.54, 4.1, 36.74], [1.63, 1.22, 36.74], [1.63, 1.22, 33.74], [1.54, 4.1, 33.74], [1.54, 4.11, 30.73], [1.65, 1.22, 30.66], [1.63, 1.28, 27.52], [1.57, 4.07, 27.88], [4.52, 1.21, 48.75], [4.44, 4.09, 48.65], [4.43, 4.1, 45.85], [4.52, 1.21, 45.93], [4.52, 1.22, 42.75], [4.43, 4.1, 42.75], [4.43, 4.1, 39.75], [4.52, 1.22, 39.75], [4.52, 1.22, 36.74], [4.43, 4.1, 36.74], [4.43, 4.1, 33.74], [4.52, 1.22, 33.74], [4.53, 1.22, 30.8], [4.44, 4.09, 30.65], [4.38, 4.11, 27.54], [4.58, 1.15, 27.95]], "relaxed_positions_A": [[4.8, 1.56, 7.25], [4.1, 3.86, 7.35], [1.29, 1.42, 7.28], [1.71, 3.7, 7.38], [4.5, 1.13, 9.25], [1.47, 4.09, 9.2], [3.43, 2.86, 9.3], [-0.03, 5.16, 9.14], [2.82, 5.53, 9.17], [0.63, 2.26, 9.35], [1.75, 3.92, 11.21], [1.43, 1.33, 11.36], [4.19, 4.09, 11.31], [4.72, 1.11, 11.34], [1.51, 4.14, 13.29], [4.49, 1.24, 13.29], [0.11, 5.5, 13.29], [3.18, 2.52, 13.29], [0.28, 2.45, 13.29], [3.16, 5.42, 13.29], [4.69, 1.05, 15.24], [4.25, 4.28, 15.3], [1.45, 1.39, 15.3], [1.72, 3.93, 15.36], [4.48, 1.25, 17.31], [1.52, 4.12, 17.31], [3.08, 2.61, 17.31], [0.2, 5.4, 17.31], [3.07, 5.33, 17.31], [0.36, 2.53, 17.31], [1.72, 3.93, 19.26], [1.45, 1.39, 19.32], [4.25, 4.28, 19.32], [4.69, 1.05, 19.38], [1.51, 4.13, 21.32], [4.49, 1.25, 21.32], [0.09, 5.47, 21.35], [3.2, 2.53, 21.31], [0.29, 2.43, 21.32], [3.14, 5.44, 21.32], [4.67, 1.06, 23.28], [4.28, 4.31, 23.36], [1.44, 1.38, 23.4], [1.72, 3.92, 23.39], [4.48, 1.26, 25.32], [1.52, 4.14, 25.27], [3.06, 2.6, 25.4], [0.2, 5.41, 25.3], [3.04, 5.35, 25.3], [0.32, 2.57, 25.3], [1.55, 4.09, 48.76], [1.65, 1.2, 48.67], [1.64, 1.21, 45.87], [1.56, 4.09, 45.95], [1.55, 4.09, 42.76], [1.64, 1.21, 42.76], [1.64, 1.21, 39.76], [1.55, 4.09, 39.76], [1.55, 4.09, 36.76], [1.64, 1.21, 36.76], [1.64, 1.21, 33.76], [1.55, 4.09, 33.76], [1.54, 4.11, 30.76], [1.65, 1.22, 30.66], [1.64, 1.27, 27.6], [1.57, 4.08, 27.89], [4.53, 1.2, 48.76], [4.44, 4.09, 48.67], [4.44, 4.09, 45.87], [4.53, 1.2, 45.95], [4.53, 1.21, 42.76], [4.44, 4.09, 42.76], [4.44, 4.09, 39.76], [4.53, 1.21, 39.76], [4.53, 1.21, 36.76], [4.44, 4.09, 36.76], [4.44, 4.09, 33.76], [4.53, 1.21, 33.76], [4.53, 1.21, 30.83], [4.43, 4.09, 30.66], [4.39, 4.1, 27.61], [4.58, 1.15, 27.97]], "largest_force_eV_per_A": 0.05}, "notes_on_the_results": {"warnings": ["Spin–orbit coupling may close or invert PbS's gap, so its edges may be out by a few tenths of an eV.", "The comparison with measurements had no search of the whole zone, and took every spin–orbit shift from r²SCAN, so it doesn't test how the edges of Pb₂ZrTiO₆ and PbS are found here."]}, "run_times": ["structure search with the learned potential PET-MAD and D3 (82 atoms): 191 s on 16 vCPUs (AMD EPYC).", "r²SCAN+rVV10 potentials and edges of a bulk crystal in our DFT code, 2 runs (2 to 10 atoms): 5 to 7 s each on 16 vCPUs (AMD EPYC).", "HSE06 band edges of a bulk crystal in our DFT code, 2 runs (2 to 10 atoms): 8 to 39 s each on 16 vCPUs (AMD EPYC, Intel Xeon).", "r²SCAN+rVV10 relaxation of a slab in our DFT code, 5 runs (32 to 82 atoms): 40 to 702 s each on 16 vCPUs (AMD EPYC, Intel Xeon).", "r²SCAN+rVV10 single point of a slab in our DFT code, 5 runs (32 to 82 atoms): 22 to 79 s each on 16 vCPUs (AMD EPYC, Intel Xeon).", "HSE06 band edges of Pb₂ZrTiO₆, at listed points and over the zone, in our DFT code (10 atoms): 21 s on 16 vCPUs (AMD EPYC).", "HSE06 band edges of Pb₂ZrTiO₆ over the zone, without and with spin–orbit coupling, each started from r²SCAN, in our DFT code (10 atoms): 351 s on 16 vCPUs (Intel Xeon).", "HSE06 band edges of PbS, at listed points and over the zone, in our DFT code (2 atoms): 9 s on 16 vCPUs (AMD EPYC).", "HSE06 band edges of PbS over the zone, without and with spin–orbit coupling, each started from r²SCAN, in our DFT code (2 atoms): 54 s on 16 vCPUs (Intel Xeon)."]}